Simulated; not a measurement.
{"property": "nucleation of a metal on a surface: a small cluster, flat against heaped", "metal": "Rh", "atoms": 2, "substrate": "Cu(100)", "series": ["Rh clusters on Cu(100), by the number of atoms", "Clusters of 2 atoms on Cu(100), by the metal", "Clusters of 2 Rh atoms, by the substrate"], "slab": "The slab was cut from the bulk crystal, and its lowest 32 atoms are held. Its cell has 80 atoms.", "method": "Plane-wave PAW DFT, with a dipole correction, a 3×3 k-mesh and 0.15 eV of Gaussian smearing, from which the energies are extrapolated to none. r²SCAN+rVV10 (cutoff 450 eV) chose the structures. RPBE (420 eV) and PBEsol (420 eV) relaxed those again wherever they give a value, with no wider search. Each of these has its own lattice constant. In the DFT code each final energy had a search for lower electronic states with collinear spins, which doesn't try every magnetic order. There is no spin–orbit, zero-point or thermal term, and no vibrations were calculated. The free atom is in each method's lowest state, which needn't be the real atom's.", "search": "The learned potentials PET-MAD-S v1.6.0 and PET-OMat-S v1.0.0 (with D3) relaxed 200 random, grown and altered starts, and any that split or came within 4.3 Å of its periodic image was dropped. r²SCAN+rVV10 at 450 eV on a 2×2 k-mesh shifted off Γ began to relax 3 of their low structures, and went on with 2, of which 1 had the full settings. A potential also chose some of the relaxations' steps, but every structure here ends on DFT's own forces (at most 0.06 eV/Å, or 0.08 in the other relaxed methods).", "definitions": "A cluster is heaped if an atom sits on top of others, or stands over 1.2 Å above one and clearly further from the slab, so an upright one counts. Any other is called flat, and can be tilted, puckered or even three-dimensional. Either may be a saddle. One under which a bond of the slab has parted counts apart, as reacted. Reactions, alloying and defects weren't searched for. But for their difference, the energies are of the lower of flat and heaped, and a positive binding is a gain.", "known_errors": "This method missed our own marks against measurements. In r²SCAN+rVV10, dimers' binding on metals had a median error of 47% (0.09 eV; always guessing the measured median gives 34%), too strong in 6 of 14, with the right sign in 10 of 11 changes over 0.1 eV. Lone atoms' binding, nearly all on metals, had a median error of 26% (0.53 eV; always guessing the measured median gives 15%), too strong in 21 of 26, with the right sign in 48 of 62 changes over 0.1 eV. Whether the flat cluster of six is the lower gave the observed wetting in 50 of 59 pairs, and wrongly said 'wets' in 9 and 'does not wet' in 0, while guessing that metals alone are wetted gets 50. No nitride, silica or passivated face was among these. A search of twice the effort from another seed, on 25 random pairs of this sort, ended over 0.1 eV lower for 8 of 129 structures and as much higher for 1 (by at most 1.2 eV, or 11% of that one's binding against free atoms). It found 6 forms that the first hadn't, and missed 3. With a denser mesh (and a metal one layer thicker) or a wider sheet, the binding per atom of 12 clusters of four against free atoms moved by at most 0.09 eV (2%). Heaped less flat moved by at most 0.11 eV (10% of its mean size), but for one case whose new search missed the lowest heap, by 2.0 eV.", "energies_eV": {"binding per atom, against lone adatoms": {"r²SCAN+rVV10": 0.35, "RPBE": 0.26, "PBEsol": 0.34}, "binding of the last atom, against a lone adatom": {"r²SCAN+rVV10": 0.7, "RPBE": 0.53, "PBEsol": 0.67}, "energy per atom over the bulk metal": {"r²SCAN+rVV10": 1.34, "RPBE": 1.18, "PBEsol": 1.48}, "binding per atom, against free atoms": {"r²SCAN+rVV10": 4.44, "RPBE": 3.81, "PBEsol": 5.2}}, "agreement_on_the_sign": {"binding per atom, against lone adatoms": "all 3 methods agree"}, "forms_not_found": {"heaped": "Of the heaped structures that r²SCAN+rVV10 followed, 1 became flat."}, "structures_in_r²SCAN+rVV10": {"surface_cell_ang": [[10.07, 0.0], [0.0, 10.07]], "flat": {"shape": "a line", "raised_atoms": 0, "distances_between_neighbours_ang": [2.48], "each_atom's_nearest_in_the_slab_ang": ["Cu 2.45, Cu 2.45, Cu 2.47, Cu 2.47", "Cu 2.45, Cu 2.45, Cu 2.47, Cu 2.47"], "heights_over_the_clean_slab's_highest_atom_but_H_ang": [1.64, 1.64], "largest_move_of_a_slab_atom_but_H_ang": 0.13, "bader_charge_e": -0.45, "atoms'_Hirshfeld_moments_muB": [0.8, 0.8], "moment_of_the_cell_muB": 1.6, "work_function_eV": 4.46, "binding_within_the_cluster_lifted_off_and_frozen_eV": 2.2, "binding_of_that_frozen_cluster_to_the_slab_eV": 6.69, "distance_to_its_periodic_image_ang": 7.6, "atoms_from_its_middle_ang": ["Rh 0.00 1.24 0.00", "Rh 0.00 -1.24 0.00"], "nearest_slab_atoms_ang": ["Cu 1.31 -2.55 -1.60", "Cu -1.31 2.55 -1.60", "Cu -1.31 -2.55 -1.60", "Cu 1.31 2.55 -1.60", "Cu -1.39 0.00 -1.62", "Cu 1.39 0.00 -1.62", "Cu 0.00 -1.26 -3.34", "Cu 0.00 1.26 -3.34"]}}, "lone_adatom": {"binding_against_the_free_atom_eV": {"r²SCAN+rVV10": 4.1, "RPBE": 3.55, "PBEsol": 4.86}, "in_r²SCAN+rVV10": {"each_atom's_nearest_in_the_slab_ang": ["Cu 2.40, Cu 2.40, Cu 2.40, Cu 2.40"], "heights_over_the_clean_slab's_highest_atom_but_H_ang": [1.56], "largest_move_of_a_slab_atom_but_H_ang": 0.09, "bader_charge_e": -0.3, "atoms'_Hirshfeld_moments_muB": [0.0], "moment_of_the_cell_muB": 0.0, "work_function_eV": 4.45}}, "free_atom's_unpaired_electrons": {"r²SCAN+rVV10": 3.0, "RPBE": 3.0, "PBEsol": 3.0}, "bulk_metal_cohesive_energy_eV": {"r²SCAN+rVV10": 5.79, "RPBE": 4.99, "PBEsol": 6.68}, "clean_slab_in_r²SCAN+rVV10": {"work_function_eV": 4.6}, "run_times": ["search for a cluster's structures on the learned potential PET-MAD-S v1.6.0, 2 runs (81 to 82 atoms): 247 to 707 s each on 8 vCPUs (AMD EPYC).", "search for a cluster's structures on the learned potential PET-OMat-S v1.0.0, 2 runs (81 to 82 atoms): 122 to 312 s each on 8 vCPUs (AMD EPYC).", "r²SCAN+rVV10 points of a first look at a cluster (first steps chosen on PET-MAD-S v1.6.0, corrected to them), in the DFT code, 2 runs (81 to 82 atoms): 235 to 323 s each on 8 vCPUs (AMD EPYC).", "r²SCAN+rVV10 points of a first look at a cluster (first steps chosen on PET-OMat-S v1.0.0, corrected to them), in the DFT code, 3 runs (81 to 82 atoms): 258 to 1,875 s each on 8 vCPUs (AMD EPYC, Intel Xeon).", "r²SCAN+rVV10 points that relax a cluster (first steps chosen on PET-OMat-S v1.0.0, corrected to them), in the DFT code (82 atoms): 2,366 s on 8 vCPUs (AMD EPYC).", "r²SCAN+rVV10 points that relax a cluster, with the search for lower states (first steps chosen on PET-MAD-S v1.6.0, corrected to them), in the DFT code, 2 runs (81 to 82 atoms): 1,083 to 1,136 s each on 16 vCPUs (Intel Xeon).", "RPBE points that relax a cluster, with the search for lower states (first steps chosen on PET-MAD-S v1.6.0, corrected to them), in the DFT code, 2 runs (81 to 82 atoms): 332 to 836 s each on 16 vCPUs (AMD EPYC, Intel Xeon).", "PBEsol points that relax a cluster, with the search for lower states (first steps chosen on PET-MAD-S v1.6.0, corrected to them), in the DFT code, 2 runs (81 to 82 atoms): 493 to 855 s each on 16 vCPUs (AMD EPYC, Intel Xeon).", "r²SCAN+rVV10 single points of a cluster lifted off its slab, with the search for lower states, in the DFT code (2 atoms): 225 s on 8 vCPUs (Intel Xeon).", "r²SCAN+rVV10 relaxation of a bulk metal in the DFT code, 2 runs (1 atoms): 8 to 9 s each on 8 vCPUs (AMD EPYC).", "r²SCAN+rVV10 relaxation of a clean slab (80 atoms): 418 s on 16 vCPUs (AMD EPYC).", "test of whether clusters break a slab's bonds, on the learned potential PET-MAD-S v1.6.0 (84 atoms): 157 s on 4 vCPUs (AMD EPYC).", "test of whether clusters break a slab's bonds, on the learned potential PET-OMat-S v1.0.0 (84 atoms): 106 s on 4 vCPUs (AMD EPYC).", "RPBE relaxation of a bulk metal in the DFT code, 2 runs (1 atoms): 6 to 8 s each on 8 vCPUs (AMD EPYC).", "RPBE relaxation of a clean slab, 2 runs (80 atoms): 22 to 231 s each on 16 vCPUs (AMD EPYC).", "PBEsol relaxation of a bulk metal in the DFT code, 2 runs (1 atoms): 7 to 8 s each on 8 vCPUs (AMD EPYC).", "PBEsol relaxation of a clean slab, 2 runs (80 atoms): 21 to 212 s each on 16 vCPUs (AMD EPYC).", "r²SCAN+rVV10 single point of a clean slab, with the search for lower states, in the DFT code (80 atoms): 384 s on 16 vCPUs (AMD EPYC).", "r²SCAN+rVV10 states of a free atom in the DFT code (1 atoms): 35 s on 8 vCPUs (AMD EPYC).", "RPBE single point of a clean slab, with the search for lower states, in the DFT code (80 atoms): 235 s on 16 vCPUs (AMD EPYC).", "RPBE states of a free atom in the DFT code (1 atoms): 13 s on 8 vCPUs (AMD EPYC).", "PBEsol single point of a clean slab, with the search for lower states, in the DFT code (80 atoms): 212 s on 16 vCPUs (AMD EPYC).", "PBEsol states of a free atom in the DFT code (1 atoms): 15 s on 8 vCPUs (AMD EPYC)."]}